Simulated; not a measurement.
{"formula": "Mn2BiTe", "space_group": "P-6m2", "property": "altermagnetism and spin splitting", "method": {"name": "r²SCAN", "program": "dft", "known_error": "Its classing of a given order agreed with a second analysis for all 137 antiferromagnets in our tests, so it is as sure as the calculated order and structure."}, "notes": ["These values belong to the calculated collinear order, which may well not be the real one, and another order would have others.", "In the calculated order, spins are opposed in all of the Mn–Mn pairs at 3.31 Å and in none at 3.52 Å. The real crystal's pattern can be another.", "The values leave out spin–orbit coupling.", "The remaining notes are on the crystal's structure and ground state.", "r²SCAN can give a metal moments that are too large, or that the real one lacks, and can choose the wrong order.", "r²SCAN's large moments on Mn made several metals' volumes over 5% too large in our tests."], "structure": {"cell": {"a": 4.073, "c": 6.833}, "sites": [["Mn", "2g", 0, 0, 0.2576], ["Bi", "1c", "1/3", "2/3", 0], ["Te", "1f", "2/3", "1/3", 0.5]], "relaxed_in": "r²SCAN", "starting_structure": "a guess, made by putting other elements into a known structure and scaling its cell"}, "values": {"is_altermagnet": false, "largest_spin_moment_within_a_sphere_μB": 4.27, "best_other_order_less_best_altermagnet_meV_per_magnetic_atom": -119}, "ground_state": {"method": "r²SCAN", "program": "dft", "energy_above_hull_meV_per_atom": 99, "magnetic_order": "antiferromagnetic"}, "notes_on_the_results": {"notes": ["It isn't an altermagnet, since a translation takes one spin's atoms to the other's, which makes the two spins' bands the same at every k-point. Of the orders that were searched, the best altermagnet lies 119 meV per Mn higher. That compares the best order of each sort on the structure and k-points of the search's rougher runs, and so leaves out what each gains by relaxing."]}}